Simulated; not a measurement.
{"formula": "SiAsTe3", "space_group": "R-3", "property": "orbital make-up of the electronic states", "method": {"name": "r²SCAN+rVV10, with Löwdin's projections of the states", "program": "our DFT code", "known_error": "In our tests on 61 crystals, our DFT code and VASP agreed within 0.05 eV on a centre and 1 point on a share nine times in ten, but another choice of orbitals often changes a share by 10 to 60% of itself, and typically moves a centre by 0.1 eV, or by 0.3 for an early metal's d and 0.7 for a metal's p."}, "notes": ["Our DFT code projects the states on free atoms' orbitals, made orthogonal by Löwdin's method, and our own script averages over energy, so counts and shares are approximate.", "A shell's centre is the mean energy of the middle 80% of its filled states, over all its element's atoms, and its marks are the means around their 10% and 90% points. Its count includes its share of the bonds, so a formally empty shell has one too.", "Energies are from the valence-band top, and states are counted down to −17 eV. A shell may have gaps between its marks, so its centre is a mean and needn't be a level. Weight in a distant band can pull a mark far out, and the centre too.", "The shares of the highest filled and the lowest empty state are means over any states that are degenerate with them. Those within 0.3 eV can differ, since a flatter band nearby can outweigh that state.", "The rest of the states lies in shells that aren't named, such as most elements' outer s, or in no orbital, as between the atoms.", "These states are calculated without spin–orbit coupling, which would split Te 5p.", "The remaining notes are on the crystal's structure and ground state.", "Without spin–orbit coupling, a narrow gap in r²SCAN+rVV10 of a compound of Sb, Te, Hg or Tl can be too wide as well as too narrow.", "With spin–orbit coupling a gap in r²SCAN+rVV10 is usually too narrow, so it needn't be nearer the real one than the gap without."], "structure": {"cell": {"a": 6.964, "c": 21.239}, "sites": [["Si", "6c", 0, 0, 0.0537], ["As", "6c", 0, 0, 0.3317], ["Te", "18f", 0.0026, 0.3488, 0.9128]], "relaxed_in": "r²SCAN+rVV10", "starting_structure": "a guess, made by putting other elements into another crystal's structure, and relaxing or resizing it with learned potentials"}, "values": {"filled_shells": {"Si 3p": {"electrons_per_atom": 2.6, "centre_eV": -5.1, "lower_mark_eV": null, "upper_mark_eV": -2.2}, "As 4s": {"electrons_per_atom": 2.0, "centre_eV": -10.71, "lower_mark_eV": -13.6, "upper_mark_eV": -2.9}, "As 4p": {"electrons_per_atom": 2.9, "centre_eV": -4.13, "lower_mark_eV": -9.0, "upper_mark_eV": -2.4}, "Te 5s": {"electrons_per_atom": 1.8, "centre_eV": -11.23, "lower_mark_eV": -13.1, "upper_mark_eV": -6.1}, "Te 5p": {"electrons_per_atom": 4.2, "centre_eV": -2.83, "lower_mark_eV": -6.2, "upper_mark_eV": -0.9}}, "shares_within_0.3_eV_of_the_valence_band_top_percent": {"Te 5p": 80, "As 4s": 9, "Si 3p": 2, "As 4p": 2, "Te 5s": 1, "the rest": 6}, "shares_within_0.3_eV_of_the_conduction_band_bottom_percent": {"As 4p": 46, "Te 5p": 31, "Te 5s": 8, "Si 3p": 7, "the rest": 8}, "shares_of_the_highest_filled_state_percent": {"Te 5p": 81, "As 4s": 9, "Si 3p": 1, "the rest": 8}, "shares_of_the_lowest_empty_state_percent": {"As 4p": 43, "Te 5s": 21, "Te 5p": 16, "Si 3p": 11, "the rest": 9}}, "ground_state": {"method": "r²SCAN+rVV10", "program": "our DFT code", "energy_above_hull_meV_per_atom": 2, "magnetic_order": "none"}, "notes_on_the_results": {"notes": ["Part of Si 3p lies far down, among the s bands, which pull its lower mark down to −11.6 eV, so that isn't given as a value."]}, "run_times": {"this_property": ["Our DFT code, r²SCAN+rVV10 single point with density of states (10 atoms, 5×5×5 k-mesh, 10×10×10 k-mesh for the density of states): 44 s on 16 vCPUs (Intel Xeon)."]}}